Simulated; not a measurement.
{"material": "Fm-3m NbC(100) on Pca2₁ ZrO₂(100)", "family": "metals on semiconductors and insulators", "design": {"substrate": "ZrO2 Pca2_1", "film": "NbC", "fit": 1}, "method": "One abrupt interface between two stoichiometric slabs in vacuum, at 0 K, with the film strained to the substrate. Each crystal was relaxed beforehand in r²SCAN+rVV10 in VASP. The learned potential PET-MAD ranked its faces and endings, and with D3 chose the arrangement, and but for a ferromagnet set the film's thinning and inner displacements and each slab's far face, which DFT holds as they are. r²SCAN+rVV10 in our DFT code (PAW, 480 eV, dipole correction) relaxed up to 6 Å on each side of the interface, and the same atoms of each slab alone, for up to three pairs of endings. The values are those of the pair with the highest work of separation less what its two cuts cost in the potential. Band edges are those of the unstrained bulk crystals in HSE06, plus any spin–orbit shift from r²SCAN in VASP, lined up by the atoms' potentials in each slab's middle, and followed to the interface along any field there.", "check_against_measurements": {"summary": "The barriers were compared with published measurements on 249 pairs, whatever face was measured and with a pair's two barriers related by its measured gap, and were 0.45 eV off for electrons and 0.53 for holes (root mean square), with the largest misses on wide gaps. Their differences between two substrates under one metal beat predicting none, though for electrons only narrowly without the gaps of over 5 eV, but those between two metals on one substrate didn't: they were 0.44 eV off against 0.38, though 70% of those measured at 0.2 eV or more had the right sign. The works were compared with those of 62 pairs, mostly from liquid drops on ceramics or glass and then raised by 28% (the median by which the solid metals' calculated surface energies exceed their liquids' measured surface tensions), and were 0.76 J/m² too high on average, most of all on nitrides, SiC and diamond, and their differences were worse than predicting none (1.04 against 0.54 J/m²). The dipole is unchecked. Where two metals' barriers were calculated to differ by 0.65 eV or more, the measured difference was typically a third of that, so a ranking of metals is the calculation's, and may not hold in real contacts. The 25 electron barriers that were calculated at 0.6 eV or less, with 1.5 eV or more for holes, were 0.5 eV too low on average. About a fifth of the library was added after this comparison: most of its magnets, ordered alloys and semimetals, every crystal of over 24 atoms, and those with Pr, Nd or a noble gas. Eleven electron barriers with those metals, seven of them Cr's, were then 0.77 eV off, or 0.43 without Cr on BN, which was 2.2 eV too low. Three more were stopped unfinished.", "properties": {"electron barrier": {"bar": "missed, with an error in a change of substrate of 0.63 eV, against a bar of 0.40 and 1.31 for predicting no change", "least_change_taken_as_resolved": "0.65 eV"}, "hole barrier": {"bar": "missed, with an error in a change of substrate of 0.80 eV, against a bar of 0.40 and 1.71 for predicting no change", "least_change_taken_as_resolved": "0.8 eV"}}, "failed": {"a barrier's change between two metals on one substrate": "an error of 0.44 eV, against a bar of 0.40 and 0.38 for predicting no change", "work of separation": "an error in a change of 1.04 J/m², against a bar of 0.45 and 0.54 for predicting no change"}}, "warnings": ["Nothing tests whether the two crystals would react, or whether this interface could be grown. Other faces, endings or oxygen contents can give very different values."], "caution": "Some of these results are doubtful; see the notes after them.", "substrate": {"formula": "ZrO2", "space_group": "Pca2_1", "lattice_lengths_A": [5.272, 5.064, 5.085], "face": "(100)", "cells_in_the_ending": 1, "outer_planes_before_relaxing": "O, O at 0.5 Å, Zr at 1.1 Å, Zr at 1.4 Å", "hse06_gap_eV": 5.5, "spin_orbit_coupling_included": true, "bare_ionisation_energy_eV": 8.55, "bare_electron_affinity_eV": 3.05}, "film": {"formula": "NbC", "space_group": "Fm-3m", "lattice_lengths_A": [4.475, 4.475, 4.475], "face": "(100)", "cells_in_the_ending": 1, "outer_planes_before_relaxing": "NbC, NbC at 2.2 Å", "bare_work_function_eV": 3.7}, "fit": "5 cells of NbC(100) on 2 of ZrO₂(100), with [031] along [011], in 51.5 Å² and 144 atoms; the film is strained by +1.6% and +1.2% in the plane and −0.2% along its normal", "values": {"electron_barrier_eV": 1.53, "hole_barrier_eV": 3.97, "work_of_separation_J_per_m2": 1.83, "shortest_distance_across_A": 2.07, "interface_dipole_eV": -0.88}, "standard_errors": {}, "definitions": {"electron_barrier_eV": "The substrate's conduction edge less the Fermi level.", "hole_barrier_eV": "The Fermi level less the substrate's valence edge.", "work_of_separation_J_per_m2": "The energy to part the interface into two relaxed slabs, with the film still strained.", "shortest_distance_across_A": "The shortest distance between an atom of the substrate and one of the film.", "interface_dipole_eV": "How far joining raises the film's levels against the substrate's, from where a common vacuum level puts them."}, "search": ["the learned potential PET-MAD, with D3's dispersion, relaxed 32 placings, and has a work of separation of 1.90 J/m² for this one", "ZrO₂ ends, before relaxing and in one cell of its face, in O, O at 0.5 Å, Zr at 1.1 Å, Zr at 1.4 Å", "NbC ends, before relaxing and in one cell of its face, in NbC, NbC at 2.2 Å"], "other_endings": [], "bonding": "shortest distance across 2.07 Å (Nb–O, the film's atom first); contacts within 1.17 times their covalent radii and 0.7 Å of both atoms' shortest: Nb–O 9.7 per nm² at 2.07–2.51 Å, C–Zr 5.8 per nm² at 2.40–2.66 Å", "structure": {"cell_A": [[5.064, 5.085, 0.0], [-5.064, 5.085, 0.0], [0.0, 0.0, 44.8]], "symbols": "O O Zr Zr O O O O Zr Zr O O O O Zr Zr O O O O Zr Zr O O O O Zr Zr O O O O Zr Zr O O O O Zr Zr O O O O Zr Zr O O O O Zr Zr O O O O Zr Zr O O O O Zr Zr O O O O Zr Zr O O O O Zr Zr O O O O Zr Zr O O Nb C Nb C Nb C Nb C Nb C Nb C Nb C Nb C Nb C Nb C Nb C Nb C Nb C Nb C Nb C Nb C Nb C Nb C Nb C Nb C Nb C Nb C Nb C Nb C Nb C Nb C Nb C Nb C Nb C Nb C", "substrate_atoms": 84, "positions_from_the_learned_potential_A": [[0.03, 8.92, 6.97], [-2.56, 6.23, 7.16], [1.22, 2.55, 7.92], [-1.23, 5.04, 8.08], [2.74, 3.48, 8.78], [0.1, 1.27, 9.03], [0.11, 3.8, 9.57], [-2.3, 5.95, 9.9], [-1.21, 7.63, 10.52], [-3.87, 5.06, 10.81], [2.21, 3.31, 11.4], [-0.18, 6.35, 11.82], [-0.18, 8.89, 12.14], [-2.89, 5.79, 12.61], [1.18, 2.55, 13.15], [-1.18, 5.09, 13.47], [2.89, 3.25, 14.01], [0.19, 1.27, 14.54], [0.19, 3.81, 14.72], [-2.17, 5.79, 15.25], [-1.18, 7.64, 15.79], [-3.88, 5.09, 16.11], [2.17, 3.25, 16.65], [-0.19, 6.36, 17.17], [-0.19, 8.9, 17.36], [-2.89, 5.79, 17.89], [1.18, 2.55, 18.42], [-1.18, 5.09, 18.75], [2.89, 3.25, 19.28], [0.16, 1.26, 19.8], [0.22, 3.8, 20.01], [-2.23, 5.83, 20.54], [-1.21, 7.64, 21.03], [-3.87, 4.95, 21.29], [2.18, 3.17, 22.05], [-0.27, 6.32, 22.34], [-0.3, 8.89, 22.56], [-2.63, 5.97, 24.23], [1.27, 2.68, 23.85], [-1.8, 3.99, 24.07], [3.22, 3.45, 24.58], [-0.71, 2.14, 24.59], [0.03, 3.84, 6.97], [2.51, 6.23, 7.16], [1.22, 7.64, 7.92], [3.83, 5.04, 8.08], [-2.32, 3.48, 8.78], [0.1, 6.35, 9.03], [0.11, 8.89, 9.57], [2.77, 5.95, 9.9], [-1.21, 2.54, 10.52], [1.19, 5.06, 10.81], [-2.86, 3.31, 11.4], [-0.18, 1.26, 11.82], [-0.18, 3.8, 12.14], [2.17, 5.79, 12.61], [1.18, 7.64, 13.15], [3.88, 5.09, 13.47], [-2.17, 3.25, 14.01], [0.19, 6.36, 14.54], [0.19, 8.9, 14.72], [2.89, 5.79, 15.25], [-1.18, 2.55, 15.79], [1.18, 5.09, 16.11], [-2.89, 3.25, 16.65], [-0.19, 1.27, 17.17], [-0.19, 3.81, 17.36], [2.17, 5.79, 17.89], [1.18, 7.64, 18.42], [3.88, 5.09, 18.75], [-2.17, 3.25, 19.28], [0.18, 6.34, 19.81], [0.22, 8.88, 19.96], [2.89, 5.81, 20.58], [-1.1, 2.53, 21.03], [1.14, 5.09, 21.44], [-2.62, 3.55, 22.15], [0.21, 1.22, 22.46], [-0.2, 3.69, 22.6], [2.24, 5.73, 23.12], [-0.28, 7.08, 24.22], [3.93, 5.27, 23.81], [1.41, 8.1, 24.61], [0.01, 5.0, 24.66], [-1.73, 3.92, 37.62], [-2.74, 5.95, 37.83], [-2.74, 5.95, 35.51], [-1.73, 3.92, 35.57], [-1.73, 3.92, 33.32], [-2.75, 5.95, 33.32], [-2.75, 5.96, 31.01], [-1.74, 3.92, 31.08], [-1.73, 3.89, 28.83], [-2.75, 5.96, 28.8], [-2.82, 5.96, 26.7], [-1.77, 3.95, 26.58], [1.31, 2.9, 37.62], [0.29, 4.93, 37.83], [0.29, 4.94, 35.51], [1.31, 2.9, 35.57], [1.31, 2.9, 33.32], [0.29, 4.94, 33.32], [0.28, 4.94, 31.05], [1.3, 2.9, 31.08], [1.27, 2.93, 28.82], [0.28, 4.94, 28.87], [0.34, 4.95, 26.69], [1.29, 2.88, 26.52], [2.32, 5.95, 37.62], [1.31, 7.98, 37.83], [1.31, 7.99, 35.51], [2.32, 5.95, 35.57], [2.32, 5.95, 33.32], [1.31, 7.99, 33.32], [1.29, 8.0, 31.05], [2.31, 5.95, 31.1], [2.32, 5.95, 28.87], [1.31, 8.01, 28.88], [1.35, 8.0, 26.72], [2.33, 5.93, 26.55], [-4.77, 4.94, 37.62], [-0.72, 1.88, 37.83], [-0.72, 1.88, 35.51], [-4.77, 4.93, 35.57], [-4.77, 4.94, 33.32], [-0.72, 1.88, 33.32], [-0.71, 1.89, 31.05], [-4.78, 4.94, 31.09], [-4.82, 4.95, 28.83], [-0.73, 1.88, 28.87], [-0.75, 1.87, 26.73], [-4.8, 4.95, 26.51], [-0.72, 6.97, 37.62], [3.33, 3.92, 37.83], [3.33, 3.92, 35.51], [-0.72, 6.97, 35.57], [-0.72, 6.97, 33.32], [3.33, 3.92, 33.32], [3.33, 3.9, 31.04], [-0.73, 6.96, 31.08], [-0.67, 6.96, 28.82], [3.32, 3.89, 28.86], [3.32, 3.93, 26.73], [-0.69, 6.97, 26.59]], "relaxed_positions_A": [[0.03, 8.92, 6.97], [-2.56, 6.23, 7.16], [1.22, 2.55, 7.92], [-1.23, 5.04, 8.08], [2.74, 3.48, 8.78], [0.1, 1.27, 9.03], [0.11, 3.8, 9.57], [-2.3, 5.95, 9.9], [-1.21, 7.63, 10.52], [-3.87, 5.06, 10.81], [2.21, 3.31, 11.4], [-0.18, 6.35, 11.82], [-0.18, 8.89, 12.14], [-2.89, 5.79, 12.61], [1.18, 2.55, 13.15], [-1.18, 5.09, 13.47], [2.89, 3.25, 14.01], [0.19, 1.27, 14.54], [0.19, 3.81, 14.72], [-2.17, 5.79, 15.25], [-1.18, 7.64, 15.79], [-3.88, 5.09, 16.11], [2.17, 3.25, 16.65], [-0.19, 6.36, 17.17], [-0.19, 8.9, 17.36], [-2.89, 5.79, 17.89], [1.18, 2.55, 18.42], [-1.18, 5.09, 18.75], [2.89, 3.25, 19.28], [0.18, 1.26, 19.77], [0.22, 3.8, 20.0], [-2.22, 5.83, 20.51], [-1.19, 7.64, 21.04], [-3.85, 4.93, 21.3], [2.2, 3.17, 22.05], [-0.25, 6.31, 22.33], [-0.28, 8.9, 22.53], [-2.62, 5.96, 24.2], [1.3, 2.68, 23.87], [-1.8, 3.97, 24.1], [3.25, 3.46, 24.56], [-0.69, 2.13, 24.57], [0.03, 3.84, 6.97], [2.51, 6.23, 7.16], [1.22, 7.64, 7.92], [3.83, 5.04, 8.08], [-2.32, 3.48, 8.78], [0.1, 6.35, 9.03], [0.11, 8.89, 9.57], [2.77, 5.95, 9.9], [-1.21, 2.54, 10.52], [1.19, 5.06, 10.81], [-2.86, 3.31, 11.4], [-0.18, 1.26, 11.82], [-0.18, 3.8, 12.14], [2.17, 5.79, 12.61], [1.18, 7.64, 13.15], [3.88, 5.09, 13.47], [-2.17, 3.25, 14.01], [0.19, 6.36, 14.54], [0.19, 8.9, 14.72], [2.89, 5.79, 15.25], [-1.18, 2.55, 15.79], [1.18, 5.09, 16.11], [-2.89, 3.25, 16.65], [-0.19, 1.27, 17.17], [-0.19, 3.81, 17.36], [2.17, 5.79, 17.89], [1.18, 7.64, 18.42], [3.88, 5.09, 18.75], [-2.17, 3.25, 19.28], [0.2, 6.34, 19.79], [0.22, 8.88, 19.95], [2.9, 5.8, 20.56], [-1.08, 2.52, 21.05], [1.16, 5.08, 21.46], [-2.61, 3.53, 22.13], [0.23, 1.22, 22.44], [-0.18, 3.68, 22.6], [2.27, 5.71, 23.11], [-0.26, 7.05, 24.24], [3.96, 5.27, 23.81], [1.42, 8.07, 24.58], [0.02, 4.97, 24.64], [-1.73, 3.91, 37.6], [-2.74, 5.94, 37.8], [-2.74, 5.94, 35.48], [-1.73, 3.9, 35.54], [-1.73, 3.91, 33.29], [-2.74, 5.94, 33.29], [-2.74, 5.94, 31.04], [-1.72, 3.91, 31.09], [-1.75, 3.9, 28.85], [-2.74, 5.94, 28.83], [-2.79, 5.96, 26.71], [-1.75, 3.93, 26.6], [1.31, 2.89, 37.6], [0.3, 4.92, 37.8], [0.3, 4.92, 35.48], [1.31, 2.89, 35.54], [1.31, 2.89, 33.29], [0.3, 4.92, 33.29], [0.3, 4.92, 31.06], [1.31, 2.89, 31.08], [1.31, 2.9, 28.85], [0.3, 4.92, 28.85], [0.36, 4.91, 26.68], [1.31, 2.88, 26.53], [2.32, 5.94, 37.6], [1.31, 7.97, 37.8], [1.31, 7.97, 35.48], [2.32, 5.94, 35.54], [2.32, 5.94, 33.29], [1.31, 7.97, 33.29], [1.31, 7.97, 31.05], [2.32, 5.94, 31.09], [2.34, 5.94, 28.86], [1.32, 7.98, 28.87], [1.34, 7.99, 26.72], [2.34, 5.92, 26.58], [-4.77, 4.92, 37.6], [-0.71, 1.87, 37.8], [-0.71, 1.87, 35.48], [-4.76, 4.92, 35.54], [-4.77, 4.92, 33.29], [-0.72, 1.87, 33.29], [-0.72, 1.88, 31.05], [-4.77, 4.93, 31.08], [-4.79, 4.93, 28.85], [-0.71, 1.88, 28.86], [-0.75, 1.85, 26.71], [-4.78, 4.94, 26.56], [-0.71, 6.96, 37.6], [3.34, 3.9, 37.8], [3.34, 3.91, 35.48], [-0.71, 6.96, 35.54], [-0.72, 6.96, 33.29], [3.34, 3.91, 33.29], [3.34, 3.91, 31.06], [-0.72, 6.95, 31.08], [-0.67, 6.95, 28.84], [3.34, 3.9, 28.86], [3.34, 3.92, 26.71], [-0.69, 6.96, 26.6]], "largest_force_eV_per_A": 0.039}, "notes_on_the_results": {"known_limit": "An outer plane is only partly filled on ZrO₂(100) (which keeps O of a plane of O₂). Such a face's bare levels may be far from a real surface's, and so may the line-up where the crystals hardly bond. Against measurements of liquid metals on crystals with a gap, this method's works of separation did worse than predicting no change. They are those of ideal, clean faces, and can be many times the measured ones, above all on diamond, SiC and nitrides. ", "warnings": ["The interface has rearranged, moving an atom of Zr in ZrO₂ by 1.6 Å. The work includes that, and another search could end elsewhere."]}, "run_times": ["structure search with the learned potential PET-MAD and D3 (144 atoms): 374 s on 16 vCPUs (AMD EPYC).", "r²SCAN+rVV10 potentials and edges of a bulk crystal in our DFT code (12 atoms): 8 s on 16 vCPUs (Intel Xeon).", "HSE06 band edges of a bulk crystal in our DFT code (12 atoms): 8 s on 16 vCPUs (AMD EPYC).", "r²SCAN+rVV10 relaxation of a slab in our DFT code, 3 runs (60 to 144 atoms): 39 to 568 s each on 16 vCPUs (AMD EPYC, Intel Xeon).", "r²SCAN+rVV10 single point of a slab in our DFT code (144 atoms): 414 s on 60 vCPUs (AMD EPYC).", "r²SCAN+rVV10 single point of a slab in our DFT code, 2 runs (60 to 84 atoms): 23 to 95 s each on 16 vCPUs (AMD EPYC)."]}